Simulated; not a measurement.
{"series": "Adsorption of the hydrides of Si, P, S and Cl on bare β-Si₃N₄(0001), beyond DFT", "what_changes": "the element", "about": "These values are gathered from the members' own records, and the series may have further members that aren't given here. A pair of members is compared in the methods that have both. The methods disagree on it if two put it in opposite orders, each by more than any stated margin, and it's otherwise too close to tell if one is within that margin. Signs are counted likewise. A percentage is null where the mean size is within the margin. Agreement between methods doesn't show that they're right.", "quantities": [{"quantity": "adsorption energy, in eV", "methods_and_checks": ["Plane-wave PAW DFT, with one adsorbate in a periodic slab's cell. A learned potential proposed the poses, r²SCAN+rVV10 relaxed the best, and the other functionals took its lowest structure, which they relaxed again on metals and left as it was elsewhere, so another form may be lower in them. Each value is for the lowest structure found in which the adsorbate stays whole, counted from the clean slab and the free adsorbate, and is negative for binding. A member that reacted in every start, or in effect in its lowest structure, is missing. Reactions weren't searched for and no barrier was calculated, so a member with no remark on a lower product may be only metastable too. Members can also differ in their cell, as each one's coverage shows, and unlike surfaces in their slab's thickness and in how fully they're ended. The methods beyond DFT are single points on r²SCAN+rVV10's structures. The RPA takes the whole slab and PBEsol's orbitals, and rSE adds renormalised single excitations. A CCSD(T)-corrected value is RPA+rSE's on the slab, or failing that r²SCAN+rVV10's, plus CCSD(T)'s difference from it on a capped cluster."], "members": [{"member": "SiH4", "note": "0.7 per nm²; H bonded to the surface's Si at 1.64 Å; counted from a metastable form of the clean slab; the search also met a lower product of a reaction, at -3.94 eV in r²SCAN+rVV10; in r²SCAN+rVV10 its class is unchecked against measurements; in CCSD(T) its class is unchecked against measurements", "CCSD(T)-corrected": -0.86, "RPA+rSE": -0.91, "RPA": -0.76, "r²SCAN+rVV10": -0.98, "rev-vdW-DF2": -0.9, "RPBE-D3": -0.84, "HSE06-D3": -1.09, "ωB97M-V": -0.97}, {"member": "H2S", "note": "0.7 per nm²; S bonded to the surface's Si at 2.31 Å; counted from a metastable form of the clean slab; the search also met a lower product of a reaction, at -3.35 eV in r²SCAN+rVV10; in r²SCAN+rVV10 its class is unchecked against measurements; in CCSD(T) its class is unchecked against measurements", "CCSD(T)-corrected": -1.46, "RPA+rSE": -1.43, "RPA": -1.32, "r²SCAN+rVV10": -1.53, "rev-vdW-DF2": -1.42, "RPBE-D3": -1.34, "HSE06-D3": -1.61, "ωB97M-V": -1.47}, {"member": "HCl", "note": "0.7 per nm²; Cl bonded to the surface's Si at 2.35 Å; counted from a metastable form of the clean slab; the search also met a lower product of a reaction, at -3.63 eV in r²SCAN+rVV10; in r²SCAN+rVV10 its class is unchecked against measurements; in CCSD(T) its class is unchecked against measurements", "CCSD(T)-corrected": -0.69, "RPA+rSE": -0.67, "RPA": -0.57, "r²SCAN+rVV10": -0.77, "rev-vdW-DF2": -0.67, "RPBE-D3": -0.57, "HSE06-D3": -0.79, "ωB97M-V": -0.74}], "agreement": {"margin": 0.05, "all methods": {"on_each_member's_sign": {"agree": 3, "disagree": 0}, "on_each_pair's_order": {"agree": 3, "disagree": 0}}, "RPA+rSE against CCSD(T)-corrected": {"on_each_member's_sign": {"agree": 3, "disagree": 0}, "on_each_pair's_order": {"agree": 3, "disagree": 0}, "mean_difference": 0.0, "mean_absolute_difference_as_percent_of_the_mean_size": 3.3, "mean_absolute_difference_in_changes_between_members_as_percent_of_their_mean_size": 10.4}, "RPA against CCSD(T)-corrected": {"on_each_member's_sign": {"agree": 3, "disagree": 0}, "on_each_pair's_order": {"agree": 3, "disagree": 0}, "mean_difference": 0.12, "mean_absolute_difference_as_percent_of_the_mean_size": 12.0, "mean_absolute_difference_in_changes_between_members_as_percent_of_their_mean_size": 5.2}, "r²SCAN+rVV10 against CCSD(T)-corrected": {"on_each_member's_sign": {"agree": 3, "disagree": 0}, "on_each_pair's_order": {"agree": 3, "disagree": 0}, "mean_difference": -0.09, "mean_absolute_difference_as_percent_of_the_mean_size": 9.0, "mean_absolute_difference_in_changes_between_members_as_percent_of_their_mean_size": 6.5}, "rev-vdW-DF2 against CCSD(T)-corrected": {"on_each_member's_sign": {"agree": 3, "disagree": 0}, "on_each_pair's_order": {"agree": 3, "disagree": 0}, "mean_difference": 0.00667, "mean_absolute_difference_as_percent_of_the_mean_size": 3.3, "mean_absolute_difference_in_changes_between_members_as_percent_of_their_mean_size": 10.4}, "RPBE-D3 against CCSD(T)-corrected": {"on_each_member's_sign": {"agree": 3, "disagree": 0}, "on_each_pair's_order": {"agree": 3, "disagree": 0}, "mean_difference": 0.0867, "mean_absolute_difference_as_percent_of_the_mean_size": 8.6, "mean_absolute_difference_in_changes_between_members_as_percent_of_their_mean_size": 13.0}, "HSE06-D3 against CCSD(T)-corrected": {"on_each_member's_sign": {"agree": 3, "disagree": 0}, "on_each_pair's_order": {"agree": 3, "disagree": 0}, "mean_difference": -0.16, "mean_absolute_difference_as_percent_of_the_mean_size": 15.9, "mean_absolute_difference_in_changes_between_members_as_percent_of_their_mean_size": 16.9}, "ωB97M-V against CCSD(T)-corrected": {"on_each_member's_sign": {"agree": 3, "disagree": 0}, "on_each_pair's_order": {"agree": 3, "disagree": 0}, "mean_difference": -0.0567, "mean_absolute_difference_as_percent_of_the_mean_size": 5.6, "mean_absolute_difference_in_changes_between_members_as_percent_of_their_mean_size": 13.0}}}]}